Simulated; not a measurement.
{"property": "nucleation of a metal on a surface: a small cluster, flat against heaped", "metal": "Ag", "atoms": 2, "substrate": "4H-SiC(0001), with one H on each top Si atom", "series": ["Ag clusters on 4H-SiC(0001), with one H on each top Si atom, by the number of atoms", "Clusters of 2 atoms on 4H-SiC(0001), with one H on each top Si atom, by the metal", "Clusters of 2 Ag atoms, by the substrate"], "slab": "The slab was cut from the bulk crystal, with 4 bilayers and an H-capped back. The lowest bilayer and its H are held. Its cell has 120 atoms. It ends on a hexagonally stacked bilayer, which is one of this polytype's two sorts of terrace.", "method": "Plane-wave PAW DFT, with a dipole correction, a 2×2 k-mesh and 0.03 eV of Gaussian smearing, from which the energies are extrapolated to none. r²SCAN+rVV10 (cutoff 510 eV) chose the structures. PBEsol (510 eV) and rev-vdW-DF2 (510 eV) relaxed those again wherever they give a value, with no wider search. All are on r²SCAN+rVV10's lattice. HSE06+D3(BJ) (510 eV) gives single points on r²SCAN+rVV10's structures. In the DFT code each final energy had a search for lower electronic states with collinear spins, which doesn't try every magnetic order. There is no spin–orbit, zero-point or thermal term, and no vibrations were calculated. The free atom is in each method's lowest state, which needn't be the real atom's.", "search": "The learned potentials PET-MAD-S v1.6.0 and PET-OMat-S v1.0.0 (with D3) and a third one relaxed 366 random, grown and altered starts, and any that split or came within 4.3 Å of its periodic image was dropped. r²SCAN+rVV10 at 450 eV on a 1×1 k-mesh shifted off Γ began to relax 12 of their low structures, and went on with 8, of which 2 had the full settings. A potential also chose some of the relaxations' steps, but every structure here ends on DFT's own forces (at most 0.06 eV/Å, or 0.08 in the other relaxed methods).", "definitions": "A cluster is heaped if an atom sits on top of others, or stands over 1.2 Å above one and clearly further from the slab, so an upright one counts. Any other is called flat, and can be tilted, puckered or even three-dimensional. Either may be a saddle. One under which a bond of the slab has parted counts apart, as reacted. Reactions, alloying and defects weren't searched for. But for their difference, the energies are of the lower of flat and heaped, and a positive binding is a gain.", "known_errors": "This method missed our own marks against measurements. In r²SCAN+rVV10, dimers' binding on metals had a median error of 47% (0.09 eV; always guessing the measured median gives 34%), too strong in 6 of 14, with the right sign in 10 of 11 changes over 0.1 eV. Lone atoms' binding, nearly all on metals, had a median error of 26% (0.53 eV; always guessing the measured median gives 15%), too strong in 21 of 26, with the right sign in 48 of 62 changes over 0.1 eV. Whether the flat cluster of six is the lower gave the observed wetting in 50 of 59 pairs, and wrongly said 'wets' in 9 and 'does not wet' in 0, while guessing that metals alone are wetted gets 50. No nitride, silica or passivated face was among these. A search of twice the effort from another seed, on 25 random pairs of this sort, ended over 0.1 eV lower for 8 of 129 structures and as much higher for 1 (by at most 1.2 eV, or 11% of that one's binding against free atoms). It found 6 forms that the first hadn't, and missed 3. With a denser mesh (and a metal one layer thicker) or a wider sheet, the binding per atom of 12 clusters of four against free atoms moved by at most 0.09 eV (2%). Heaped less flat moved by at most 0.11 eV (10% of its mean size), but for one case whose new search missed the lowest heap, by 2.0 eV.", "energies_eV": {"binding per atom, against lone adatoms": {"r²SCAN+rVV10": 0.83, "PBEsol": 0.88, "rev-vdW-DF2": 0.87, "HSE06+D3(BJ)": 0.74}, "binding of the last atom, against a lone adatom": {"r²SCAN+rVV10": 1.66, "PBEsol": 1.76, "rev-vdW-DF2": 1.73, "HSE06+D3(BJ)": 1.47}, "energy per atom over the bulk metal": {"r²SCAN+rVV10": 1.97, "PBEsol": 1.81, "rev-vdW-DF2": 1.65}, "binding per atom, against free atoms": {"r²SCAN+rVV10": 1.2, "PBEsol": 1.28, "rev-vdW-DF2": 1.12, "HSE06+D3(BJ)": 1.12}}, "agreement_on_the_sign": {"binding per atom, against lone adatoms": "all 4 methods agree"}, "forms_not_found": {"flat": "Of the flat structures that r²SCAN+rVV10 followed, 4 became heaped."}, "structures_in_r²SCAN+rVV10": {"surface_cell_ang": [[10.65, 0.0], [-5.33, 9.22]], "heaped": {"shape": "a line", "raised_atoms": 1, "distances_between_neighbours_ang": [2.54], "each_atom's_nearest_in_the_slab_ang": ["H 2.13, H 2.15, H 2.23", "H 4.19"], "heights_over_the_clean_slab's_highest_atom_but_H_ang": [2.81, 5.34], "largest_move_of_a_slab_atom_but_H_ang": 0.02, "bader_charge_e": -0.04, "atoms'_Hirshfeld_moments_muB": [0.0, 0.0], "moment_of_the_cell_muB": 0.0, "highest_filled_and_lowest_empty_level_on_the_mesh_from_the_vacuum_eV": [-4.92, -3.89], "binding_within_the_cluster_lifted_off_and_frozen_eV": 1.78, "binding_of_that_frozen_cluster_to_the_slab_eV": 0.63, "distance_to_its_periodic_image_ang": 10.7, "atoms_from_its_middle_ang": ["Ag -0.08 -0.01 -1.27", "Ag 0.08 0.01 1.27"], "nearest_slab_atoms_ang": ["H -0.87 -1.49 -2.58", "H -0.87 1.49 -2.58", "H 1.72 0.00 -2.58", "Si -0.89 -1.53 -4.10", "Si -0.89 1.54 -4.10", "Si 1.77 0.00 -4.09"]}}, "states_in_HSE06+D3(BJ)": {"heaped": {"moment_of_the_cell_muB": 0.0, "highest_filled_and_lowest_empty_level_on_the_mesh_from_the_vacuum_eV": [-5.01, -3.71]}, "clean slab": {"band_edges_from_the_vacuum_on_a_3x3_mesh_through_Gamma_eV": [-6.5, -3.08]}}, "lone_adatom": {"binding_against_the_free_atom_eV": {"r²SCAN+rVV10": 0.37, "PBEsol": 0.4, "rev-vdW-DF2": 0.25, "HSE06+D3(BJ)": 0.39}, "in_r²SCAN+rVV10": {"each_atom's_nearest_in_the_slab_ang": ["H 2.24, H 2.28, H 2.37"], "heights_over_the_clean_slab's_highest_atom_but_H_ang": [2.97], "largest_move_of_a_slab_atom_but_H_ang": 0.01, "bader_charge_e": 0.0, "atoms'_Hirshfeld_moments_muB": [0.8], "moment_of_the_cell_muB": 1.0, "highest_filled_and_lowest_empty_level_on_the_mesh_from_the_vacuum_eV": [-4.38, -3.78]}}, "free_atom's_unpaired_electrons": {"r²SCAN+rVV10": 1.0, "PBEsol": 1.0, "rev-vdW-DF2": 1.0, "HSE06+D3(BJ)": 1.0}, "bulk_metal_cohesive_energy_eV": {"r²SCAN+rVV10": 3.17, "PBEsol": 3.09, "rev-vdW-DF2": 2.77}, "clean_slab_in_r²SCAN+rVV10": {"band_edges_from_the_vacuum_on_a_3x3_mesh_through_Gamma_eV": [-6.13, -3.29]}, "run_times": ["relaxations with a learned potential, and not DFT, 6 runs (121 to 122 atoms): 1 to 9 s each on one shared H100.", "search for a cluster's structures on the learned potential PET-MAD-S v1.6.0, 2 runs (121 to 122 atoms): 308 to 379 s each on 8 vCPUs (AMD EPYC, Intel Xeon).", "search for a cluster's structures on the learned potential PET-OMat-S v1.0.0, 2 runs (121 to 122 atoms): 113 to 189 s each on 8 vCPUs (Intel Xeon).", "r²SCAN+rVV10 points of a first look at a cluster (first steps chosen on PET-MAD-S v1.6.0, corrected to them), in the DFT code, 7 runs (121 to 122 atoms): 97 to 623 s each on 8 vCPUs (AMD EPYC, AMD EPYC 9755, Intel Xeon).", "r²SCAN+rVV10 points of a first look at a cluster (first steps chosen on PET-OMat-S v1.0.0, corrected to them), in the DFT code, 6 runs (121 to 122 atoms): 92 to 227 s each on 8 vCPUs (AMD EPYC 9755, Intel Xeon).", "r²SCAN+rVV10 points of a first look at a cluster, in the DFT code, 7 runs (121 to 122 atoms): 58 to 119 s each on 8 vCPUs (AMD EPYC, AMD EPYC 9755, Intel Xeon).", "r²SCAN+rVV10 points that relax a cluster (first steps chosen on PET-MAD-S v1.6.0, corrected to them), in the DFT code, 3 runs (122 atoms): 53 to 142 s each on 8 vCPUs (AMD EPYC 9755, Intel Xeon).", "r²SCAN+rVV10 points that relax a cluster (first steps chosen on PET-OMat-S v1.0.0, corrected to them), in the DFT code, 4 runs (122 atoms): 33 to 262 s each on 8 vCPUs (AMD EPYC 9755).", "r²SCAN+rVV10 points that relax a cluster, in the DFT code, 5 runs (121 to 122 atoms): 39 to 223 s each on 8 vCPUs (AMD EPYC, AMD EPYC 9755, Intel Xeon).", "r²SCAN+rVV10 points that relax a cluster, with the search for lower states (first steps chosen on PET-OMat-S v1.0.0, corrected to them), in the DFT code (122 atoms): 323 s on 16 vCPUs (Intel Xeon).", "r²SCAN+rVV10 points that relax a cluster, with the search for lower states (first steps chosen on PET-MAD-S v1.6.0, corrected to them), in the DFT code (122 atoms): 171 s on 16 vCPUs (Intel Xeon).", "PBEsol points that relax a cluster, with the search for lower states (first steps chosen on PET-OMat-S v1.0.0, corrected to them), in the DFT code (122 atoms): 171 s on 16 vCPUs (Intel Xeon).", "rev-vdW-DF2 points that relax a cluster, with the search for lower states (first steps chosen on PET-OMat-S v1.0.0, corrected to them), in the DFT code (122 atoms): 93 s on 16 vCPUs (AMD EPYC).", "HSE06+D3(BJ) single point of a cluster on its slab, with the search for lower states, in the DFT code, 2 runs (121 to 122 atoms): 641 to 706 s each on 32 vCPUs (Intel Xeon).", "r²SCAN+rVV10 single points of a cluster lifted off its slab, with the search for lower states, in the DFT code (2 atoms): 67 s on 8 vCPUs (Intel Xeon).", "r²SCAN+rVV10 relaxation of a clean slab (120 atoms): 79 s on 16 vCPUs (AMD EPYC).", "test of whether clusters break a slab's bonds, on the learned potential PET-MAD-S v1.6.0 (124 atoms): 218 s on 4 vCPUs (AMD EPYC).", "test of whether clusters break a slab's bonds, on the learned potential PET-OMat-S v1.0.0 (124 atoms): 185 s on 4 vCPUs (AMD EPYC).", "drawing of a cluster's random starts, 14 runs (121 to 126 atoms): 2 to 6 s each on 4 vCPUs (AMD EPYC, Intel Xeon).", "r²SCAN+rVV10 points that relax a cluster, with the search for lower states, in the DFT code, 2 runs (121 atoms): 401 to 517 s each on 16 vCPUs (AMD EPYC 9755, Intel Xeon).", "PBEsol relaxation of a clean slab, 2 runs (120 atoms): 12 to 90 s each on 16 vCPUs (AMD EPYC).", "PBEsol points that relax a cluster, with the search for lower states, in the DFT code (121 atoms): 135 s on 16 vCPUs (AMD EPYC).", "rev-vdW-DF2 relaxation of a clean slab, 2 runs (120 atoms): 23 to 136 s each on 16 vCPUs (AMD EPYC).", "rev-vdW-DF2 points that relax a cluster, with the search for lower states, in the DFT code (121 atoms): 304 s on 16 vCPUs (Intel Xeon).", "r²SCAN+rVV10 single point of a clean slab, with the search for lower states, in the DFT code (120 atoms): 78 s on 16 vCPUs (AMD EPYC).", "r²SCAN+rVV10 states of a free atom in the DFT code (1 atoms): 31 s on 8 vCPUs (AMD EPYC).", "r²SCAN+rVV10 relaxation of a bulk metal in the DFT code (1 atoms): 9 s on 8 vCPUs (AMD EPYC).", "r²SCAN+rVV10 single point of a clean slab, for its band edges, in the DFT code (120 atoms): 10 s on one H200.", "PBEsol single point of a clean slab, with the search for lower states, in the DFT code (120 atoms): 57 s on 16 vCPUs (AMD EPYC).", "PBEsol states of a free atom in the DFT code (1 atoms): 12 s on 8 vCPUs (AMD EPYC).", "PBEsol relaxation of a bulk metal in the DFT code (1 atoms): 8 s on 8 vCPUs (AMD EPYC).", "rev-vdW-DF2 single point of a clean slab, with the search for lower states, in the DFT code (120 atoms): 67 s on 16 vCPUs (AMD EPYC).", "rev-vdW-DF2 states of a free atom in the DFT code (1 atoms): 23 s on 8 vCPUs (AMD EPYC).", "rev-vdW-DF2 relaxation of a bulk metal in the DFT code (1 atoms): 9 s on 8 vCPUs (AMD EPYC).", "HSE06+D3(BJ) single point of a clean slab, with the search for lower states, in the DFT code (120 atoms): 38 s on one H200.", "HSE06+D3(BJ) states of a free atom in the DFT code (1 atoms): 24 s on 8 vCPUs (AMD EPYC).", "HSE06+D3(BJ) single point of a clean slab, for its band edges, in the DFT code (120 atoms): 13 s on one H200."]}